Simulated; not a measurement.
{"property": "nucleation of a metal on a surface: a small cluster, flat against heaped", "metal": "Mn", "atoms": 5, "substrate": "Ag(111)", "series": ["Mn clusters on Ag(111), by the number of atoms", "Clusters of 5 atoms on Ag(111), by the metal", "Clusters of 5 Mn atoms, by the substrate"], "slab": "The slab was cut from the bulk crystal, and its lowest 32 atoms are held. Its cell has 64 atoms.", "method": "Plane-wave PAW DFT, with a dipole correction, a 3×3 k-mesh and 0.15 eV of Gaussian smearing, from which the energies are extrapolated to none. r²SCAN+rVV10 (cutoff 510 eV) chose the structures. RPBE (420 eV) and PBEsol (420 eV) relaxed those again wherever they give a value, with no wider search. Each of these has its own lattice constant. In the DFT code each final energy had a search for lower electronic states with collinear spins, which doesn't try every magnetic order. There is no spin–orbit, zero-point or thermal term, and no vibrations were calculated. The free atom is in each method's lowest state, which needn't be the real atom's.", "search": "The learned potentials PET-MAD-S v1.6.0 and PET-OMat-S v1.0.0 (with D3) relaxed 200 random, grown and altered starts, and any that split or came within 4.3 Å of its periodic image was dropped. r²SCAN+rVV10 at 450 eV on a 2×2 k-mesh shifted off Γ began to relax 16 of their low structures, and went on with 8, of which 4 had the full settings. A potential also chose some of the relaxations' steps, but every structure here ends on DFT's own forces (at most 0.06 eV/Å, or 0.08 in the other relaxed methods).", "definitions": "A cluster is heaped if an atom sits on top of others, or stands over 1.2 Å above one and clearly further from the slab, so an upright one counts. Any other is called flat, and can be tilted, puckered or even three-dimensional. Either may be a saddle. One under which a bond of the slab has parted counts apart, as reacted. Reactions, alloying and defects weren't searched for. But for their difference, the energies are of the lower of flat and heaped, and a positive binding is a gain.", "known_errors": "This method missed our own marks against measurements. In r²SCAN+rVV10, dimers' binding on metals had a median error of 47% (0.09 eV; always guessing the measured median gives 34%), too strong in 6 of 14, with the right sign in 10 of 11 changes over 0.1 eV. Lone atoms' binding, nearly all on metals, had a median error of 26% (0.53 eV; always guessing the measured median gives 15%), too strong in 21 of 26, with the right sign in 48 of 62 changes over 0.1 eV. Whether the flat cluster of six is the lower gave the observed wetting in 50 of 59 pairs, and wrongly said 'wets' in 9 and 'does not wet' in 0, while guessing that metals alone are wetted gets 50. No nitride, silica or passivated face was among these. A search of twice the effort from another seed, on 25 random pairs of this sort, ended over 0.1 eV lower for 8 of 129 structures and as much higher for 1 (by at most 1.2 eV, or 11% of that one's binding against free atoms). It found 6 forms that the first hadn't, and missed 3. With a denser mesh (and a metal one layer thicker) or a wider sheet, the binding per atom of 12 clusters of four against free atoms moved by at most 0.09 eV (2%). Heaped less flat moved by at most 0.11 eV (10% of its mean size), but for one case whose new search missed the lowest heap, by 2.0 eV.", "energies_eV": {"heaped less flat, for the whole cluster (positive if flat is lower)": {"r²SCAN+rVV10": 0.51, "RPBE": 0.07, "PBEsol": 0.15}, "binding per atom, against lone adatoms": {"r²SCAN+rVV10": 0.48, "RPBE": 0.55, "PBEsol": 0.56}, "binding of the last atom, against a lone adatom": {"r²SCAN+rVV10": 0.77, "RPBE": 0.81, "PBEsol": 0.87}, "binding per atom, against free atoms": {"r²SCAN+rVV10": 2.5, "RPBE": 1.95, "PBEsol": 2.86}, "binding against two clusters, of 3 and 2 atoms": {"r²SCAN+rVV10": 1.13, "RPBE": 1.23, "PBEsol": 1.44}}, "agreement_on_the_sign": {"heaped less flat, for the whole cluster (positive if flat is lower)": "all 3 methods agree", "binding per atom, against lone adatoms": "all 3 methods agree"}, "structures_in_r²SCAN+rVV10": {"surface_cell_ang": [[11.53, 0.0], [5.77, 9.99]], "flat": {"shape": "planar", "raised_atoms": 0, "distances_between_neighbours_ang": [2.69, 2.74, 2.75, 2.77, 2.8, 2.85, 2.9], "each_atom's_nearest_in_the_slab_ang": ["Ag 2.70, Ag 2.71, Ag 2.75", "Ag 2.76, Ag 2.77, Ag 2.84", "Ag 2.69, Ag 2.71, Ag 2.73", "Ag 2.73, Ag 2.74, Ag 2.80", "Ag 2.73, Ag 2.75, Ag 2.75"], "heights_over_the_clean_slab's_highest_atom_but_H_ang": [2.12, 2.19, 2.11, 2.15, 2.13], "largest_move_of_a_slab_atom_but_H_ang": 0.12, "bader_charge_e": 1.78, "atoms'_Hirshfeld_moments_muB": [4.7, -4.5, -4.7, 4.6, -4.6], "moment_of_the_cell_muB": -4.5, "work_function_eV": 3.89, "binding_within_the_cluster_lifted_off_and_frozen_eV": 4.57, "binding_of_that_frozen_cluster_to_the_slab_eV": 7.91, "distance_to_its_periodic_image_ang": 5.9, "atoms_from_its_middle_ang": ["Mn 0.64 2.86 -0.02", "Mn -0.83 0.51 0.05", "Mn -2.28 -2.00 -0.03", "Mn 0.46 -1.85 0.01", "Mn 2.01 0.48 -0.01"], "nearest_slab_atoms_ang": ["Ag -2.31 -0.32 -2.13", "Ag 2.13 2.19 -2.16", "Ag -0.89 2.19 -2.15", "Ag -3.75 -2.86 -2.13", "Ag -0.83 -2.91 -2.15", "Ag 3.54 -0.36 -2.12", "Ag 0.62 -0.31 -2.25", "Ag 0.60 4.66 -2.10", "Ag 2.06 -2.83 -2.07"]}, "heaped": {"shape": "three-dimensional", "raised_atoms": 1, "distances_between_neighbours_ang": [2.55, 2.55, 2.72, 2.73, 2.75, 2.75, 2.91, 2.95, 3.14], "each_atom's_nearest_in_the_slab_ang": ["Ag 2.67, Ag 2.70, Ag 2.78", "Ag 2.67, Ag 2.69, Ag 2.80", "Ag 2.71, Ag 2.79, Ag 2.81", "Ag 2.73, Ag 2.73, Ag 2.84", "Ag 4.25"], "heights_over_the_clean_slab's_highest_atom_but_H_ang": [2.07, 2.07, 2.21, 2.18, 4.08], "largest_move_of_a_slab_atom_but_H_ang": 0.1, "bader_charge_e": 1.47, "atoms'_Hirshfeld_moments_muB": [4.5, 4.5, -4.6, -4.6, -4.6], "moment_of_the_cell_muB": -4.8, "work_function_eV": 3.68, "binding_within_the_cluster_lifted_off_and_frozen_eV": 5.48, "binding_of_that_frozen_cluster_to_the_slab_eV": 6.49, "distance_to_its_periodic_image_ang": 7.9, "atoms_from_its_middle_ang": ["Mn -1.57 0.00 -0.45", "Mn 1.57 0.03 -0.45", "Mn 0.02 -2.24 -0.32", "Mn -0.02 2.24 -0.35", "Mn 0.00 -0.02 1.56"], "nearest_slab_atoms_ang": ["Ag 2.92 -0.89 -2.56", "Ag -2.95 -0.88 -2.56", "Ag 1.50 1.70 -2.55", "Ag -1.52 1.69 -2.55", "Ag -0.01 -0.81 -2.61", "Ag 1.43 -3.34 -2.45", "Ag -1.45 -3.33 -2.44", "Ag -0.01 4.14 -2.45"]}}, "lone_adatom": {"binding_against_the_free_atom_eV": {"r²SCAN+rVV10": 2.02, "RPBE": 1.41, "PBEsol": 2.3}, "in_r²SCAN+rVV10": {"each_atom's_nearest_in_the_slab_ang": ["Ag 2.67, Ag 2.67, Ag 2.67"], "heights_over_the_clean_slab's_highest_atom_but_H_ang": [2.03], "largest_move_of_a_slab_atom_but_H_ang": 0.05, "bader_charge_e": 0.56, "atoms'_Hirshfeld_moments_muB": [5.0], "moment_of_the_cell_muB": 5.2, "work_function_eV": 4.0}}, "free_atom's_unpaired_electrons": {"r²SCAN+rVV10": 5.0, "RPBE": 5.0, "PBEsol": 5.0}, "clean_slab_in_r²SCAN+rVV10": {"work_function_eV": 4.53}, "other_runs": "Those of the lone adatom, the clean slab and the other references are in this pair's record of two atoms, and each smaller cluster's in its own.", "run_times": ["search for a cluster's structures on the learned potential PET-MAD-S v1.6.0 (69 atoms): 620 s on 8 vCPUs (AMD EPYC).", "search for a cluster's structures on the learned potential PET-OMat-S v1.0.0 (69 atoms): 233 s on 8 vCPUs (AMD EPYC).", "r²SCAN+rVV10 points of a first look at a cluster (first steps chosen on PET-MAD-S v1.6.0, corrected to them), in the DFT code, 9 runs (69 atoms): 29 to 32 s each on one H100.", "r²SCAN+rVV10 points of a first look at a cluster (first steps chosen on PET-OMat-S v1.0.0, corrected to them), in the DFT code, 7 runs (69 atoms): 22 to 25 s each on one H100.", "r²SCAN+rVV10 points that relax a cluster (first steps chosen on PET-MAD-S v1.6.0, corrected to them), in the DFT code, 2 runs (69 atoms): 43 to 49 s each on one H100.", "r²SCAN+rVV10 points that relax a cluster (first steps chosen on PET-OMat-S v1.0.0, corrected to them), in the DFT code, 3 runs (69 atoms): 15 to 50 s each on one H100.", "r²SCAN+rVV10 points that relax a cluster, with the search for lower states (first steps chosen on PET-OMat-S v1.0.0, corrected to them), in the DFT code, 4 runs (69 atoms): 72 to 87 s each on one H100.", "RPBE points that relax a cluster, with the search for lower states (first steps chosen on PET-OMat-S v1.0.0, corrected to them), in the DFT code, 2 runs (69 atoms): 57 to 58 s each on one H100.", "PBEsol points that relax a cluster, with the search for lower states (first steps chosen on PET-OMat-S v1.0.0, corrected to them), in the DFT code, 2 runs (69 atoms): 58 to 71 s each on one H100.", "r²SCAN+rVV10 single points of a cluster lifted off its slab, with the search for lower states, in the DFT code, 2 runs (5 atoms): 16 to 30 s each on one H100."]}